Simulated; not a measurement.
{"property": "how strain changes a point defect's energies", "host": "polar Hf0.5Zr0.5O2 with its cations ordered", "formula": "HfZrO4", "defect": "C on a site of O paired with an interstitial H", "symbol": "C_O–H_i", "method": "Plane-wave PAW DFT, in a supercell of 144 sites with one k-point away from Γ, Gaussian smearing of 0.01 eV and no symmetry, at 0 K and without vibrations, dispersion or spin–orbit coupling. Each charge starts from its own lowest site, structure and spin, which a search of many sites, rebonded shapes and random moves had found in r²SCAN and HSE06, without strain and with an older build. HSE06 relaxed the atoms to 0.005 eV/Å without strain, and to 0.01 at each strain of the series. DD-r²SCAN and r²SCAN each moved the atoms again, without strain. Each method has its own lattice and elastic constants, and its cutoff's middle is 510 eV in HSE06, 570 eV in DD-r²SCAN and 570 eV in r²SCAN. DD-r²SCAN is a dielectric-dependent global hybrid on r²SCAN, whose 20.5% of exact exchange is the inverse of r²SCAN's optical permittivity. Each relaxed cell was searched for lower electronic states. A strained one starts from the unstrained structure and magnetic order, so another form may come lower under strain. Dipoles come from the stress less the perfect supercell's, averaged over the defect's own symmetry. Charged formation energies have Kumagai and Oba's correction, with r²SCAN's static permittivity and its slope in the strain. Their dipoles take the band edge's own slope, in place of the program's estimated offset.", "known_error": "Against measurements, and as a share of their mean size, HSE06 missed the volumes of 12 dopants in Si, Ge, GaAs and diamond by 20% on average, the pressure shifts of 16 levels in Si, Ge, GaAs and InP by 19%, and the traceless dipoles of 6 defects in Si and diamond by 26%, with every clear sign right. Most of those levels' shifts are largely the band's own. No other host was checked, and so no oxide or nitride.", "definitions": "Strain and stress are positive in tension. The conventional cell's a lies along x and its b in the plane of x and y, and tensors are listed as xx, yy, zz, yz, xz and xy. The elastic dipole is minus the formation energy's slope in the strain, with the atoms' chemical potentials fixed. The relaxation volume is that energy's slope in the pressure, where 1 Å³ is 6.24 meV/GPa. It's the crystal's change of volume at a fixed number of sites. An atom's listed neighbours are only its nearest, and may leave out bonds that are over about a tenth longer. A charged defect's values depend on where its electrons go, and have the Fermi level tied to the valence band's top unless they name the conduction band. Where a strain splits either edge, dipoles and slopes take its mean, while the series takes the highest valence state and the lowest conduction one. Under biaxial strain the crystal is a film on the named plane with a free face, and under uniaxial stress a bar along the named direction with free sides, both by linear elasticity. The values hold only for the printed form and its copies under the host's symmetry. Any form on an unlike site or along an unlike bond wasn't strained, though it can lie close in energy and have slopes of the other sign.", "notes": ["By the search it can also take the charge +3, +5 and +7, at which it wasn't strained."], "host_crystal": {"space_group": "Pc", "a_b_c_Å": {"HSE06": [5.256, 5.046, 5.072], "DD-r²SCAN": [5.242, 5.034, 5.059], "r²SCAN": [5.265, 5.051, 5.078]}, "β_in_HSE06_degrees": 90.2, "volume_per_atom_Å3": {"HSE06": 11.21, "DD-r²SCAN": 11.13, "r²SCAN": 11.25}, "bulk_modulus_GPa": {"HSE06": 215, "DD-r²SCAN": 227, "r²SCAN": 214}, "elastic_constants_in_HSE06_GPa": {"C11": 370, "C12": 141, "C13": 105, "C22": 415, "C23": 132, "C25": 3, "C33": 406, "C35": 3, "C44": 95, "C46": -2, "C55": 88, "C66": 130}, "band_gap_eV": {"HSE06": 5.63, "DD-r²SCAN": 6.36, "r²SCAN": 4.47}, "gap_under_pressure_meV_per_GPa": {"HSE06": 10.9, "DD-r²SCAN": 13.5, "r²SCAN": 13.0}, "dipole_to_add_per_unit_charge_for_the_conduction_band_in_HSE06_eV": [-0.3, 3.6, 4.3, 0.0, 0.6, 0.0]}, "states": [{"charge": 1, "net_spin_μB": 0, "structure_in_HSE06": {"point_group_within_0.1_Å": "1", "in_words": "One H lies between the sites, with 1 C at 1.09 Å. One C has 1 H at 1.09 Å, 1 O at 1.52 Å, 1 Zr at 2.11 Å and 1 Hf at 2.22 Å, and lies 0.83 Å from a site of O, which in the perfect crystal has 3 neighbours at a mean 2.10 Å. The host's other largest moves are O by 0.41 Å and Zr by 0.31 Å.", "nearest_atoms_Å": ["H 0.02 -0.37 0.40", "C -0.02 0.37 -0.40", "O -1.47 0.82 -0.40", "Zr 0.00 2.29 0.47", "Hf 0.21 -0.71 -2.32"]}, "Bader_charges_and_volumes_in_HSE06": "H -0.11 e and 3.7 Å³; C -0.49 e and 10.6 Å³; the perfect host's Hf +2.78 e and 9.7 Å³; the perfect host's O -1.38 e and 11.9 Å³; the perfect host's Zr +2.74 e and 9.8 Å³", "elastic_dipole_eV": {"HSE06": [4.4, 11.6, 11.4, 3.2, 2.8, 1.7], "DD-r²SCAN": [4.4, 11.9, 11.6, 3.4, 2.8, 2.0], "r²SCAN": [4.4, 11.6, 11.2, 3.0, 2.8, 2.0]}, "relaxation_volume_Å3": {"HSE06": 6.5, "DD-r²SCAN": 6.4, "r²SCAN": 6.6}, "relaxation_volume_with_the_Fermi_level_at_the_conduction_band_Å3": {"HSE06": 8.3, "DD-r²SCAN": 8.6, "r²SCAN": 8.7}, "slopes_of_the_formation_energy": {"meV_per_%_of_biaxial_strain": {"(0 0 1)": {"HSE06": -93, "DD-r²SCAN": -93, "r²SCAN": -93}}, "meV_per_%_of_strain_under_uniaxial_stress": {"[1 0 0]": {"HSE06": 8, "DD-r²SCAN": 11, "r²SCAN": 9}}}}, {"charge": -1, "net_spin_μB": 0, "structure_in_HSE06": {"point_group_within_0.1_Å": "1", "in_words": "One C has 1 H at 1.10 Å, 2 Hf at 2.18 to 2.19 Å, 2 Zr at 2.19 to 2.22 Å and 1 O at 2.60 Å, and lies on a site of O, which in the perfect crystal has 4 neighbours at a mean 2.19 Å. One H lies between the sites, with 1 C at 1.10 Å.", "nearest_atoms_Å": ["C -0.29 0.36 -0.29", "H 0.29 -0.36 0.29", "Hf 1.13 -0.52 -1.70", "Hf -1.46 1.73 -1.56", "Zr 0.76 1.83 0.95", "Zr -1.92 -0.52 0.93", "O -0.51 0.43 2.30"]}, "Bader_charges_and_volumes_in_HSE06": "C -1.58 e and 12.3 Å³; H +0.03 e and 3.0 Å³", "elastic_dipole_eV": {"HSE06": [6.7, 10.1, 12.2, 0.6, -2.6, -0.1], "DD-r²SCAN": [7.6, 11.0, 13.0, 0.6, -2.8, -0.3], "r²SCAN": [7.0, 10.3, 12.4, 0.5, -2.7, -0.3]}, "relaxation_volume_Å3": {"HSE06": 7.1, "DD-r²SCAN": 7.4, "r²SCAN": 7.4}, "relaxation_volume_with_the_Fermi_level_at_the_conduction_band_Å3": {"HSE06": 5.4, "DD-r²SCAN": 5.3, "r²SCAN": 5.3}, "slopes_of_the_formation_energy": {"meV_per_%_of_biaxial_strain": {"(0 0 1)": {"HSE06": -97, "DD-r²SCAN": -108, "r²SCAN": -99}}, "meV_per_%_of_strain_under_uniaxial_stress": {"[1 0 0]": {"HSE06": -18, "DD-r²SCAN": -20, "r²SCAN": -17}}}}, {"charge": -3, "net_spin_μB": 0, "structure_in_HSE06": {"point_group_within_0.1_Å": "1", "in_words": "One C has 2 Zr at 2.09 to 2.11 Å and 2 Hf at 2.10 to 2.15 Å, and lies on a site of O, which in the perfect crystal has 4 neighbours at a mean 2.19 Å. One H lies between the sites, with 1 Zr at 1.97 Å, 1 Hf at 2.03 Å, 5 O at 2.16 to 2.35 Å and 1 Hf at 2.42 Å. One O has 1 Hf at 2.05 Å, 1 H at 2.16 Å, 1 Zr at 2.17 Å, 1 Hf at 2.30 Å and 1 Zr at 2.34 Å, and lies 0.68 Å from a site of O, which in the perfect crystal has 3 neighbours at a mean 2.11 Å.", "nearest_atoms_Å": ["C -0.45 1.46 -0.63", "O -0.10 -1.29 -0.56", "H 0.56 -0.16 1.17", "Zr 0.70 0.14 3.11", "Hf 1.04 -2.48 0.66", "Hf -1.40 0.14 0.69", "Zr -1.84 2.42 -1.85", "Zr 0.66 0.21 -1.92", "Hf 1.03 2.41 0.60", "O -0.38 1.67 2.03", "O 1.57 -1.64 2.54", "O -1.11 -0.84 2.60", "O 2.35 1.18 1.91", "Zr -1.78 -2.40 -1.76"]}, "Bader_charges_and_volumes_in_HSE06": "C -1.91 e and 14.0 Å³; H -0.54 e and 5.5 Å³; O -1.38 e and 11.2 Å³", "elastic_dipole_eV": {"HSE06": [5.8, 20.6, 21.7, -3.3, -1.9, -1.2], "DD-r²SCAN": [6.5, 21.6, 23.2, -3.5, -2.4, -1.1], "r²SCAN": [5.9, 20.3, 22.2, -3.3, -2.2, -1.0]}, "relaxation_volume_Å3": {"HSE06": 11.5, "DD-r²SCAN": 11.9, "r²SCAN": 11.8}, "relaxation_volume_with_the_Fermi_level_at_the_conduction_band_Å3": {"HSE06": 6.2, "DD-r²SCAN": 5.4, "r²SCAN": 5.6}, "slopes_of_the_formation_energy": {"meV_per_%_of_biaxial_strain": {"(0 0 1)": {"HSE06": -137, "DD-r²SCAN": -141, "r²SCAN": -128}}, "meV_per_%_of_strain_under_uniaxial_stress": {"[1 0 0]": {"HSE06": 37, "DD-r²SCAN": 41, "r²SCAN": 41}}}}], "levels": [{"transition": "(+1/-1)", "notes": ["These charges' lowest forms are different centres, on unlike sites. So this level and its shifts hold only if the defect can move from one to the other."], "above_the_valence_band_eV": {"HSE06": 2.94, "DD-r²SCAN": 3.28, "r²SCAN": 2.11}, "growth_of_its_distance_from_the_valence_band_meV_per_GPa": {"HSE06": 2, "DD-r²SCAN": 3, "r²SCAN": 2}, "growth_of_its_distance_from_the_conduction_band_meV_per_GPa": {"HSE06": 9, "DD-r²SCAN": 10, "r²SCAN": 11}}, {"transition": "(-1/-3)", "notes": ["These charges' lowest forms are different centres, on unlike sites. So this level and its shifts hold only if the defect can move from one to the other."], "above_the_valence_band_eV": {"HSE06": 4.84, "DD-r²SCAN": 5.24, "r²SCAN": 4.0}, "growth_of_its_distance_from_the_valence_band_meV_per_GPa": {"HSE06": 14, "DD-r²SCAN": 14, "r²SCAN": 14}, "growth_of_its_distance_from_the_conduction_band_meV_per_GPa": {"HSE06": -3, "DD-r²SCAN": 0, "r²SCAN": -1}}], "agreement_of_the_methods": "Each of the defect's volumes and slopes has 3 methods. Of the 14 that aren't close to zero, they agree on every sign, and their range is a median 7% of the largest size. They agree on the order of the charges' volumes.", "series_in_HSE06": {"hydrostatic_pressure": {"volume_change_%": [-1.5, 0.0, 1.5], "pressure_GPa": [3.38, 0.0, -3.06], "band_gap_eV": [5.668, 5.627, 5.598], "charge_+1": {"change_in_formation_energy_meV": [129, 0, -132], "the_same_at_the_conduction_band_meV": [170, 0, -161], "mean_distance_from_H_to_its_1_nearest_C_Å": [1.087, 1.089, 1.09], "mean_distance_from_C_to_its_1_nearest_H_Å": [1.087, 1.089, 1.09]}, "charge_-1": {"change_in_formation_energy_meV": [150, 0, -138], "mean_distance_from_C_to_its_1_nearest_H_Å": [1.096, 1.097, 1.098], "mean_distance_from_H_to_its_1_nearest_C_Å": [1.096, 1.097, 1.098]}, "charge_-3": {"change_in_formation_energy_meV": [238, 0, -222], "mean_distance_from_C_to_its_2_nearest_Zr_Å": [2.088, 2.097, 2.106], "mean_distance_from_H_to_its_1_nearest_Zr_Å": [1.969, 1.972, 1.979]}, "(+1/-1)_between_different_centres_above_the_valence_band_eV": [2.951, 2.94, 2.937], "(-1/-3)_between_different_centres_above_the_valence_band_eV": [4.881, 4.837, 4.795]}, "biaxial_strain_on_(0 0 1)": {"strain_%": [-2.0, -1.0, 0.0, 1.0, 2.0], "stress_GPa": [-10.21, -4.89, 0.0, 4.36, 8.01], "volume_change_per_unit_strain": 1.42, "band_gap_eV": [5.648, 5.638, 5.627, 5.625, 5.643], "rise_of_the_valence_top_beyond_its_mean_slope_meV": [0, -1, 0, -4, -19], "charge_+1": {"change_in_formation_energy_meV": [181, 92, 0, -93, -186], "the_same_at_the_conduction_band_meV": [203, 103, 0, -95, -170], "mean_distance_from_H_to_its_1_nearest_C_Å": [1.089, 1.089, 1.089, 1.089, 1.09], "mean_distance_from_C_to_its_1_nearest_H_Å": [1.089, 1.089, 1.089, 1.089, 1.09]}, "charge_-1": {"change_in_formation_energy_meV": [203, 101, 0, -93, -172], "mean_distance_from_C_to_its_1_nearest_H_Å": [1.095, 1.096, 1.097, 1.097, 1.098], "mean_distance_from_H_to_its_1_nearest_C_Å": [1.095, 1.096, 1.097, 1.097, 1.098]}, "charge_-3": {"change_in_formation_energy_meV": [206, 118, 0, -136, -270], "mean_distance_from_C_to_its_2_nearest_Zr_Å": [2.087, 2.092, 2.097, 2.103, 2.109], "mean_distance_from_H_to_its_1_nearest_Zr_Å": [2.032, 2.0, 1.972, 1.954, 1.945]}, "(+1/-1)_between_different_centres_above_the_valence_band_eV": [2.951, 2.945, 2.94, 2.94, 2.947], "(-1/-3)_between_different_centres_above_the_valence_band_eV": [4.839, 4.846, 4.837, 4.816, 4.788]}, "uniaxial_stress_along_[1 0 0]": {"strain_%": [-1.0, 0.0, 1.0], "stress_GPa": [-3.24, 0.0, 2.98], "volume_change_per_unit_strain": 0.55, "band_gap_eV": [5.607, 5.627, 5.648], "charge_+1": {"change_in_formation_energy_meV": [-9, 0, 8], "the_same_at_the_conduction_band_meV": [-28, 0, 29], "mean_distance_from_H_to_its_1_nearest_C_Å": [1.089, 1.089, 1.088], "mean_distance_from_C_to_its_1_nearest_H_Å": [1.089, 1.089, 1.088]}, "charge_-1": {"change_in_formation_energy_meV": [19, 0, -17], "mean_distance_from_C_to_its_1_nearest_H_Å": [1.097, 1.097, 1.097], "mean_distance_from_H_to_its_1_nearest_C_Å": [1.097, 1.097, 1.097]}, "charge_-3": {"change_in_formation_energy_meV": [-42, 0, 32], "mean_distance_from_C_to_its_2_nearest_Zr_Å": [2.093, 2.097, 2.101], "mean_distance_from_H_to_its_1_nearest_Zr_Å": [1.971, 1.972, 1.978]}, "(+1/-1)_between_different_centres_above_the_valence_band_eV": [2.954, 2.94, 2.928], "(-1/-3)_between_different_centres_above_the_valence_band_eV": [4.807, 4.837, 4.862]}}, "run_times": ["HSE06 relaxation and search for lower states of the perfect supercell, in the DFT code (144 atoms): 38 s on one H100.", "HSE06 relaxation and search for lower states, in the DFT code, 3 runs (145 atoms): 40 to 46 s each on one H200.", "HSE06 relaxations and searches for lower states under strain of the perfect supercell, in the DFT code, 2 runs (144 atoms): 71 to 140 s each on one H200.", "HSE06 relaxations and searches for lower states under strain of the perfect supercell, in the DFT code (144 atoms): 72 s on one H100.", "HSE06 relaxations and searches for lower states under strain, in the DFT code, 3 runs (145 atoms): 254 to 299 s each on one H200.", "DD-r²SCAN relaxation and search for lower states of the perfect supercell, in the DFT code (144 atoms): 51 s on one H100.", "DD-r²SCAN relaxation and search for lower states, in the DFT code, 3 runs (145 atoms): 48 to 79 s each on one H200.", "r²SCAN relaxation and search for lower states of the perfect supercell, in the DFT code (144 atoms): 185 s on 8 vCPUs (AMD EPYC).", "r²SCAN relaxation and search for lower states, in the DFT code, 3 runs (145 atoms): 339 to 539 s each on 8 vCPUs (Intel Xeon)."]}